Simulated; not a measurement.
{"formula": "Rb3AuAt2", "space_group": "Immm", "property": "Bader charges", "method": {"name": "r²SCAN+rVV10, with Bader's analysis of the density", "program": "our DFT code", "known_error": "In our tests on over 100 crystals, our DFT code's and VASP's mean charges of an element differed by 0.01 e in the median, and by about 0.3 e at most, in perchlorates, where our DFT code's match a calculation with all the electrons."}, "notes": ["A Bader charge is not an oxidation state: in a salt it's usually smaller, and in an alloy it also counts how the atoms share the space.", "Our own script averages the atoms' charges, and gives any maximum of the density on a bond between two like atoms of a non-metal or metalloid to those atoms.", "The values leave out spin–orbit coupling.", "The remaining notes are on the crystal's structure and ground state.", "Nearly all the compounds of At from which the hull is built are copies of like elements' compounds, so a missing competing phase is likelier than usual.", "Spin–orbit coupling, left out unless a result names it, is strong in At. In our r²SCAN tests it raised four astatides' formation energies by 0.2 eV per At atom, lowered KAtF₄'s by as much, and narrowed the astatides' gaps by up to 0.9 eV.", "The gap in r²SCAN+rVV10 is typically 20 to 30% too narrow, by our tests.", "With spin–orbit coupling a gap in r²SCAN+rVV10 is usually too narrow, so it needn't be nearer the real one than the gap without."], "values": {"mean_charges_e": {"Rb": 0.8, "Au": -0.81, "At": -0.79}, "mean_basin_volumes_Å3": {"Rb": 30.8, "Au": 56.9, "At": 68.9}}, "structure": {"cell": {"a": 5.132, "b": 7.307, "c": 15.424}, "sites": [["Rb", "2a", 0, 0, 0], ["Rb", "4i", 0, 0, 0.3473], ["Au", "2d", 0.5, 0, 0.5], ["At", "4j", 0.5, 0, 0.1715]], "relaxed_in": "r²SCAN+rVV10", "starting_structure": "a guess, made by putting other elements into another crystal's structure, with its cell estimated from like compounds, by learned potentials and a fit to DFT's volumes"}, "ground_state": {"method": "r²SCAN+rVV10", "program": "our DFT code", "energy_above_hull_meV_per_atom": 50, "magnetic_order": "none"}, "run_times": {"this_property": ["Our DFT code, r²SCAN+rVV10 single point with Bader charges (6 atoms, 135 k-points): 36 s on 4 vCPUs (Intel Xeon)."]}}